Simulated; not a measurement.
{"series": "Wet etching by F⁻, with 1 further water molecule: Si(OSiH₃)–OSiH₃, with OH or F on the centre", "what_changes": "the number of F groups on the centre", "about": "These values are gathered from the members' own records, and the series may have further members that aren't given here. A pair of members is compared in the methods that have both. The methods disagree on it if two put it in opposite orders, each by more than any stated margin, and it's otherwise too close to tell if one is within that margin. Signs are counted likewise. A percentage is null where the mean size is within the margin. Agreement between methods doesn't show that they're right.", "quantities": [{"quantity": "the free-energy barrier at 25 °C, in kJ/mol, as the largest rise from the separate reactants, their complex or an intermediate", "methods_and_checks": ["Each cluster is a free molecule, whose name gives the bond that breaks after a dash, or as atoms 1 and 2 of its SMILES, and one step's rate isn't a film's etch rate. The functionals' values are def2-TZVPD single points by PySCF 2.15.1, in SMD water unless another continuum is named, on B3LYP-D4's structures, which a learned potential proposed, and with B3LYP-D4's vibrations. Any CCSD(T) is Psi4 1.11's DLPNO, with MP2's correction to the basis limit and ωB97M-V's solvation. The separate reactants are the cluster alone, and the etchant with its waters, each at 1 mol/L but for water, which is pure. Every method's barrier is along the path whose top is the lowest found by ωB97M-V, though it may start from a minimum beside that path, and every method's highest free energy is on that same path, which needn't be the lowest by the other methods. These calculations missed their check against measurements. ωB97M-V's barriers are 13 kJ/mol (17%) off on average for molecules in water, and order 49 of 53 clearly different pairs rightly, but its differences are about as far off as the measured ones are large. Against films' etch rates it's 27 kJ/mol (30%) off for Si, Ge and their compounds, and 44 (54%) too low for metals' oxides. It orders only 24 of 35 clear pairs of films rightly, and wrongly makes nitride faster than silica in dilute HF, and Ge slower than Si in H₂O₂.", "The continuum alone hydrates a small ion too weakly, so with few waters the separate reactants lie too high, by tens of kJ/mol where there are none, and the levels above them are too low. The barrier can still be much higher, with so little water to carry a proton or hydrate the group that leaves."], "members": [{"member": "Si(OSiH₃)(OH)₂–OSiH₃", "note": "Associative.", "ωB97M-V": 45.7, "PBE0-D3(BJ)": 52.8, "r²SCAN-D4": 46.4, "LC-ωPBE-D3(BJ)": 53.9, "CCSD(T)": 46.5, "ωB97M-V in C-PCM": 47.0}, {"member": "Si(OSiH₃)F₂–OSiH₃", "note": "Associative.", "ωB97M-V": 85.9, "PBE0-D3(BJ)": 84.3, "r²SCAN-D4": 77.7, "LC-ωPBE-D3(BJ)": 83.9, "CCSD(T)": 95.0, "ωB97M-V in C-PCM": 82.5}], "agreement": {"margin": 4.0, "all methods": {"on_each_member's_sign": {"agree": 2, "disagree": 0}, "on_each_pair's_order": {"agree": 1, "disagree": 0}}, "PBE0-D3(BJ) against ωB97M-V": {"on_each_member's_sign": {"agree": 2, "disagree": 0}, "on_each_pair's_order": {"agree": 1, "disagree": 0}, "mean_difference": 2.75, "mean_absolute_difference_as_percent_of_the_mean_size": 6.6, "mean_absolute_difference_in_changes_between_members_as_percent_of_their_mean_size": 21.6}, "r²SCAN-D4 against ωB97M-V": {"on_each_member's_sign": {"agree": 2, "disagree": 0}, "on_each_pair's_order": {"agree": 1, "disagree": 0}, "mean_difference": -3.75, "mean_absolute_difference_as_percent_of_the_mean_size": 6.8, "mean_absolute_difference_in_changes_between_members_as_percent_of_their_mean_size": 22.1}, "LC-ωPBE-D3(BJ) against ωB97M-V": {"on_each_member's_sign": {"agree": 2, "disagree": 0}, "on_each_pair's_order": {"agree": 1, "disagree": 0}, "mean_difference": 3.1, "mean_absolute_difference_as_percent_of_the_mean_size": 7.8, "mean_absolute_difference_in_changes_between_members_as_percent_of_their_mean_size": 25.4}, "CCSD(T) against ωB97M-V": {"on_each_member's_sign": {"agree": 2, "disagree": 0}, "on_each_pair's_order": {"agree": 1, "disagree": 0}, "mean_difference": 4.95, "mean_absolute_difference_as_percent_of_the_mean_size": 7.5, "mean_absolute_difference_in_changes_between_members_as_percent_of_their_mean_size": 20.6}, "ωB97M-V in C-PCM against ωB97M-V": {"on_each_member's_sign": {"agree": 2, "disagree": 0}, "on_each_pair's_order": {"agree": 1, "disagree": 0}, "mean_difference": -1.05, "mean_absolute_difference_as_percent_of_the_mean_size": 3.6, "mean_absolute_difference_in_changes_between_members_as_percent_of_their_mean_size": 11.7}}}, {"quantity": "the path's highest free energy above the separate reactants at 25 °C, in kJ/mol", "methods_and_checks": ["Each cluster is a free molecule, whose name gives the bond that breaks after a dash, or as atoms 1 and 2 of its SMILES, and one step's rate isn't a film's etch rate. The functionals' values are def2-TZVPD single points by PySCF 2.15.1, in SMD water unless another continuum is named, on B3LYP-D4's structures, which a learned potential proposed, and with B3LYP-D4's vibrations. Any CCSD(T) is Psi4 1.11's DLPNO, with MP2's correction to the basis limit and ωB97M-V's solvation. The separate reactants are the cluster alone, and the etchant with its waters, each at 1 mol/L but for water, which is pure. Every method's barrier is along the path whose top is the lowest found by ωB97M-V, though it may start from a minimum beside that path, and every method's highest free energy is on that same path, which needn't be the lowest by the other methods. These calculations missed their check against measurements. ωB97M-V's barriers are 13 kJ/mol (17%) off on average for molecules in water, and order 49 of 53 clearly different pairs rightly, but its differences are about as far off as the measured ones are large. Against films' etch rates it's 27 kJ/mol (30%) off for Si, Ge and their compounds, and 44 (54%) too low for metals' oxides. It orders only 24 of 35 clear pairs of films rightly, and wrongly makes nitride faster than silica in dilute HF, and Ge slower than Si in H₂O₂.", "The continuum alone hydrates a small ion too weakly, so with few waters the separate reactants lie too high, by tens of kJ/mol where there are none, and the levels above them are too low. The barrier can still be much higher, with so little water to carry a proton or hydrate the group that leaves."], "members": [{"member": "Si(OSiH₃)(OH)₂–OSiH₃", "ωB97M-V": 28.8, "PBE0-D3(BJ)": 31.3, "r²SCAN-D4": 19.5, "LC-ωPBE-D3(BJ)": 40.3, "CCSD(T)": 29.8, "ωB97M-V in C-PCM": 26.4}, {"member": "Si(OSiH₃)F₂–OSiH₃", "ωB97M-V": 33.3, "PBE0-D3(BJ)": 40.1, "r²SCAN-D4": 30.1, "LC-ωPBE-D3(BJ)": 40.0, "CCSD(T)": 44.5, "ωB97M-V in C-PCM": 35.6}], "agreement": {"margin": 4.0, "all methods": {"on_each_member's_sign": {"agree": 2, "disagree": 0}, "on_each_pair's_order": {"agree": 0, "disagree": 0, "too_close_to_tell": 1}}, "PBE0-D3(BJ) against ωB97M-V": {"on_each_member's_sign": {"agree": 2, "disagree": 0}, "on_each_pair's_order": {"agree": 1, "disagree": 0}, "mean_difference": 4.65, "mean_absolute_difference_as_percent_of_the_mean_size": 15.0, "mean_absolute_difference_in_changes_between_members_as_percent_of_their_mean_size": 95.6}, "r²SCAN-D4 against ωB97M-V": {"on_each_member's_sign": {"agree": 2, "disagree": 0}, "on_each_pair's_order": {"agree": 1, "disagree": 0}, "mean_difference": -6.25, "mean_absolute_difference_as_percent_of_the_mean_size": 20.1, "mean_absolute_difference_in_changes_between_members_as_percent_of_their_mean_size": 135.6}, "LC-ωPBE-D3(BJ) against ωB97M-V": {"on_each_member's_sign": {"agree": 2, "disagree": 0}, "on_each_pair's_order": {"agree": 0, "disagree": 0, "too_close_to_tell": 1}, "mean_difference": 9.1, "mean_absolute_difference_as_percent_of_the_mean_size": 29.3, "mean_absolute_difference_in_changes_between_members_as_percent_of_their_mean_size": 106.7}, "CCSD(T) against ωB97M-V": {"on_each_member's_sign": {"agree": 2, "disagree": 0}, "on_each_pair's_order": {"agree": 1, "disagree": 0}, "mean_difference": 6.1, "mean_absolute_difference_as_percent_of_the_mean_size": 19.6, "mean_absolute_difference_in_changes_between_members_as_percent_of_their_mean_size": 226.7}, "ωB97M-V in C-PCM against ωB97M-V": {"on_each_member's_sign": {"agree": 2, "disagree": 0}, "on_each_pair's_order": {"agree": 1, "disagree": 0}, "mean_difference": -0.05, "mean_absolute_difference_as_percent_of_the_mean_size": 7.6, "mean_absolute_difference_in_changes_between_members_as_percent_of_their_mean_size": 104.4}}}]}